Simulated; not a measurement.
{"formula": "La6Al2SiS14", "space_group": "P3", "property": "Raman spectrum", "method": {"name": "harmonic modes at Γ, from force constants, Born charges and Raman tensors by perturbation theory in r²SCAN, with Placzek's formula for a powder's areas at 532 nm and 300 K, off resonance", "program": "The DFT code, with our own scripts for the modes, their symmetries and their areas", "known_error": "In our tests on 40 insulators, half of 110 measured Raman lines were met within 1.4%, and nine in ten within 7%; the line of largest area was the one that is measured strongest in 8 of 10 crystals (whose spectra we took from memory), and no efficiency was set against a measured one."}, "notes": ["Strongest means of largest area. Widths aren't calculated, and a narrow line may stand taller.", "Only a few kinds of bond are examined in naming a mode's motion, so it may also stretch others.", "Stability away from Γ wasn't calculated.", "The remaining notes are on the crystal's structure and ground state.", "The gap in r²SCAN is typically 20 to 30% too narrow, by our tests."], "caution": "Some of these results are doubtful; see the notes after them.", "values": {"lines_allowed_by_symmetry": 44, "strongest_line_cm-1": 396, "strongest_line_percent_of_area": 10, "strongest_line_efficiency_1e-9_per_cm_per_sr": 150, "total_efficiency_1e-9_per_cm_per_sr": 1500, "lines": [{"frequency_cm-1": 55, "symmetry": "A", "area_percent_of_strongest": 7, "kinetic_energy_and_motion": "La 84%, S 15%"}, {"frequency_cm-1": 72, "symmetry": "E", "area_percent_of_strongest": 8, "kinetic_energy_and_motion": "La 89%"}, {"frequency_cm-1": 81, "symmetry": "E", "area_percent_of_strongest": 14, "kinetic_energy_and_motion": "La 87%"}, {"frequency_cm-1": 82, "symmetry": "A", "area_percent_of_strongest": 35, "kinetic_energy_and_motion": "La 65%, S 28%"}, {"frequency_cm-1": 86, "symmetry": "E", "area_percent_of_strongest": 3, "kinetic_energy_and_motion": "La 82%, S 16%"}, {"frequency_cm-1": 90, "symmetry": "A", "area_percent_of_strongest": 34, "kinetic_energy_and_motion": "La 77%"}, {"frequency_cm-1": 102, "symmetry": "A", "area_percent_of_strongest": 12, "kinetic_energy_and_motion": "La 45%, S 45%"}, {"frequency_cm-1": 105, "symmetry": "E", "area_percent_of_strongest": 10, "kinetic_energy_and_motion": "La 83%"}, {"frequency_cm-1": 111, "symmetry": "E", "area_percent_of_strongest": 10, "kinetic_energy_and_motion": "La 84%"}, {"frequency_cm-1": 129, "symmetry": "A", "area_percent_of_strongest": 53, "kinetic_energy_and_motion": "La 73%, S 24%"}, {"frequency_cm-1": 139, "symmetry": "E", "area_percent_of_strongest": 79, "kinetic_energy_and_motion": "S 65%, La 18%"}, {"frequency_cm-1": 146, "symmetry": "A", "area_percent_of_strongest": 16, "kinetic_energy_and_motion": "S 46%, La 45%"}, {"frequency_cm-1": 147, "symmetry": "E", "area_percent_of_strongest": 41, "kinetic_energy_and_motion": "S 65%, La 20%"}, {"frequency_cm-1": 153, "symmetry": "E", "area_percent_of_strongest": 22, "kinetic_energy_and_motion": "S 69%, La 16%"}, {"frequency_cm-1": 162, "symmetry": "E", "area_percent_of_strongest": 75, "kinetic_energy_and_motion": "S 94%"}, {"frequency_cm-1": 167, "symmetry": "A", "area_percent_of_strongest": 10, "kinetic_energy_and_motion": "La 79%, S 18%"}, {"frequency_cm-1": 168, "symmetry": "E", "area_percent_of_strongest": 15, "kinetic_energy_and_motion": "S 83%"}, {"frequency_cm-1": 171, "symmetry": "A", "area_percent_of_strongest": 25, "kinetic_energy_and_motion": "S 63%, La 29%"}, {"frequency_cm-1": 182, "symmetry": "E", "area_percent_of_strongest": 24, "kinetic_energy_and_motion": "S 88%"}, {"frequency_cm-1": 190, "symmetry": "E", "area_percent_of_strongest": 13, "kinetic_energy_and_motion": "S 93%"}, {"frequency_cm-1": 194, "symmetry": "A", "area_percent_of_strongest": 2, "kinetic_energy_and_motion": "S 85%"}, {"frequency_cm-1": 201, "symmetry": "A", "area_percent_of_strongest": 4, "kinetic_energy_and_motion": "S 88%"}, {"frequency_cm-1": 210, "symmetry": "A", "area_percent_of_strongest": 5, "kinetic_energy_and_motion": "S 86%"}, {"frequency_cm-1": 211, "symmetry": "E", "area_percent_of_strongest": 10, "kinetic_energy_and_motion": "S 89%"}, {"frequency_cm-1": 221, "symmetry": "E", "area_percent_of_strongest": 46, "kinetic_energy_and_motion": "S 93%"}, {"frequency_cm-1": 228, "symmetry": "E", "area_percent_of_strongest": 48, "kinetic_energy_and_motion": "S 91%"}, {"frequency_cm-1": 232, "symmetry": "A", "area_percent_of_strongest": 1, "kinetic_energy_and_motion": "S 74%, Al 21%"}, {"frequency_cm-1": 235, "symmetry": "A", "area_percent_of_strongest": 12, "kinetic_energy_and_motion": "S 67%, Al 26%; stretches Al–S"}, {"frequency_cm-1": 238, "symmetry": "A", "area_percent_of_strongest": 6, "kinetic_energy_and_motion": "S 80%"}, {"frequency_cm-1": 261, "symmetry": "E", "area_percent_of_strongest": 13, "kinetic_energy_and_motion": "S 64%, Al 32%"}, {"frequency_cm-1": 266, "symmetry": "E", "area_percent_of_strongest": 26, "kinetic_energy_and_motion": "S 91%"}, {"frequency_cm-1": 267, "symmetry": "A", "area_percent_of_strongest": 4, "kinetic_energy_and_motion": "S 92%"}, {"frequency_cm-1": 274, "symmetry": "A", "area_percent_of_strongest": 23, "kinetic_energy_and_motion": "S 90%"}, {"frequency_cm-1": 278, "symmetry": "E", "area_percent_of_strongest": 30, "kinetic_energy_and_motion": "S 86%"}, {"frequency_cm-1": 280, "symmetry": "A", "area_percent_of_strongest": 33, "kinetic_energy_and_motion": "S 90%"}, {"frequency_cm-1": 292, "symmetry": "A", "area_percent_of_strongest": 25, "kinetic_energy_and_motion": "S 86%"}, {"frequency_cm-1": 298, "symmetry": "E", "area_percent_of_strongest": 5, "kinetic_energy_and_motion": "S 94%"}, {"frequency_cm-1": 329, "symmetry": "E", "area_percent_of_strongest": 2, "kinetic_energy_and_motion": "S 64%, Al 34%"}, {"frequency_cm-1": 355, "symmetry": "A", "area_percent_of_strongest": 46, "kinetic_energy_and_motion": "S 98%"}, {"frequency_cm-1": 396, "symmetry": "A", "area_percent_of_strongest": 100, "kinetic_energy_and_motion": "S 99%"}, {"frequency_cm-1": 431, "symmetry": "E", "area_percent_of_strongest": 9, "kinetic_energy_and_motion": "Al 58%, S 41%; stretches Al–S"}, {"frequency_cm-1": 489, "symmetry": "A", "area_percent_of_strongest": 2, "kinetic_energy_and_motion": "Al 60%, S 40%; stretches Al–S"}, {"frequency_cm-1": 508, "symmetry": "E", "area_percent_of_strongest": 3, "kinetic_energy_and_motion": "Si 62%, S 37%; stretches Si–S"}, {"frequency_cm-1": 543, "symmetry": "A", "area_percent_of_strongest": 1, "kinetic_energy_and_motion": "Si 63%, S 37%; stretches Si–S"}], "optical_modes_by_where_symmetry_allows_them": {"Raman and infrared": "22A + 22E"}, "mean_electronic_permittivity": 6.17}, "structure": {"cell": {"a": 10.287, "c": 5.895}, "sites": [["La", "3d", 0.1009, 0.2999, 0], ["La", "3d", 0.46, 0.4311, 0.5121], ["Al", "1a", 0, 0, 0.5855], ["Al", "1b", "1/3", "2/3", 0.7407], ["Si", "1c", "2/3", "1/3", 0.0915], ["S", "1a", 0, 0, 0.2122], ["S", "1c", "2/3", "1/3", 0.7348], ["S", "3d", 0.1032, 0.5817, 0.9683], ["S", "3d", 0.1818, 0.4349, 0.5103], ["S", "3d", 0.2312, 0.1468, 0.73], ["S", "3d", 0.4487, 0.1903, 0.2288]], "relaxed_in": "r²SCAN", "starting_structure": "a guess, made by putting other elements into another crystal's structure, and relaxing or resizing it with learned potentials"}, "ground_state": {"method": "r²SCAN", "program": "dft", "energy_above_hull_meV_per_atom": 0, "magnetic_order": "none"}, "notes_on_the_results": {"notes": ["The line at 139 cm⁻¹ is 79% as strong as the strongest, so the calculation's error could make them change places.", "In the vibration at 396 cm⁻¹, with the largest move of an atom taken as 0.1 Å, the first-order changes of length include +0.09 to +0.10 Å for Si–S (2.10 to 2.13 Å long, and changing most at 2.13) and −0.06 to 0.00 Å for La–S (2.87 to 3.42 Å long, and changing most at 3.11).", "For the three strongest lines, the sites with at least 15% of the kinetic energy are: S6 (76%) and S2 (24%) in the A line at 396 cm⁻¹; S6 (23%) and S4 (18%) in the E line at 139 cm⁻¹; S3 (30%) and S4 (27%) in the E line at 162 cm⁻¹. An element's sites are numbered in the structure's order.", "With a least direct gap of only 2.56 eV in r²SCAN, the Raman strengths are rough, and in our test a gap of 1.2 eV gave ZnO the wrong strongest line. They grow fast as a gap narrows, so any error in the gap shows in them, and a laser of 2.33 eV that is near the real gap, or above it, gives other strengths, by resonance.", "Polar modes are given at their transverse frequencies, with only the Raman area that is scattered within about 15 cm⁻¹ of those. Their longitudinal and oblique waves scatter at other frequencies, up to 554 cm⁻¹, and are left out of the lines, the total and the shares."]}, "run_times": {"this_property": ["r²SCAN DFPT Γ-point phonons, permittivity and Born charges with their ground state (23 atoms, 36 k-points, further k-points of its own for the field's response): 1.9 min on 16 vCPUs (AMD EPYC).", "r²SCAN DFPT Raman tensors and χ⁽²⁾ with their ground state (23 atoms, 36 k-points, further k-points of its own for the field's response): 3.0 min on 16 vCPUs (AMD EPYC).", "Together these used 77 vCPU-minutes."]}}